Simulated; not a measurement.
{"material": "amorphous As₃₇Ga₈Te₅₅", "family": "chalcogenide glasses", "design": {"Ge": 0, "As": 37, "Sb": 0, "Si": 0, "Ga": 8, "chalcogens": {"Te": 100}}, "nominal_atomic_percent": {"As": 37, "Ga": 8, "Te": 55.0}, "method": "One small cell of this glass, which a learned potential quenched from the melt. r²SCAN-D3 in the DFT code relaxed the atoms without spin, in a cell whose volume the potential had set, and HSE06 was run on the result. A gap lies between a cell's highest filled and lowest empty levels at Γ. The gap without tail states leaves about four orbitals per hundred atoms out of each band. The formation energy is from the elements' crystals, with no correction. The quench is many orders of magnitude faster than any real melt's, and the glass has no hydrogen or pores, so a deposited film may be denser or lighter. This composition may crystallise or unmix when it is really melted. In tests r²SCAN-D3 lowered the potential's resting cells by 20 to 75 meV/atom, so the potential's structures are approximate.", "check_against_measurements": "None of these values has been checked against measurements.", "atoms_in_the_cell": {"As": 29, "Ga": 7, "Te": 44}, "shows_crystalline_order": false, "formation_energy_ev_per_atom": 0.036, "r2scan_gap_ev": 0.603, "r2scan_gap_without_tail_states_ev": 0.974, "hse06_gap_ev": 0.91, "hse06_gap_without_tail_states_ev": 1.32, "relaxation": {"converged": true, "steps": 26, "energy_change_ev": -2.213, "largest_force_left_ev_per_angstrom": 0.058}, "structure_from_the_learned_potential": {"cubic_cell_side_angstrom": 13.736, "positions_angstrom": {"As": [[7.174, 5.637, 11.01], [12.415, 2.35, 10.606], [10.596, 11.927, 3.91], [1.749, 7.627, 12.365], [0.643, 2.219, 1.902], [8.05, 10.757, 13.649], [9.948, 1.613, 8.416], [4.601, 11.447, 11.534], [10.852, 11.62, 6.331], [5.479, 9.44, 1.84], [4.831, 9.01, 8.539], [6.506, 12.713, 0.167], [2.567, 0.456, 9.036], [8.845, 5.31, 5.615], [10.995, 10.675, 9.769], [8.884, 13.676, 6.936], [10.82, 12.717, 11.219], [4.379, 9.874, 6.221], [11.25, 5.019, 6.082], [12.753, 8.803, 7.466], [4.781, 11.85, 1.737], [0.009, 3.605, 3.891], [0.661, 1.493, 11.864], [8.079, 11.804, 3.717], [7.924, 9.813, 2.221], [11.78, 7.236, 11.426], [0.193, 3.393, 8.907], [11.894, 0.283, 9.335], [2.173, 2.597, 10.212]], "Ga": [[6.112, 3.159, 13.349], [8.108, 2.971, 5.234], [9.397, 7.425, 8.56], [11.313, 2.548, 6.526], [3.854, 2.458, 4.929], [6.442, 5.279, 2.918], [13.373, 7.753, 3.655]], "Te": [[0.539, 13.341, 2.626], [2.957, 10.384, 9.746], [6.145, 9.042, 13.049], [5.051, 12.44, 6.41], [0.606, 7.294, 6.032], [6.98, 1.975, 7.425], [10.175, 1.57, 4.372], [5.685, 5.607, 0.471], [5.032, 6.625, 4.672], [8.23, 13.711, 1.871], [5.795, 3.385, 10.755], [10.241, 8.752, 6.409], [9.501, 4.441, 11.645], [1.442, 9.314, 2.531], [9.087, 9.064, 10.58], [4.226, 1.605, 0.564], [6.143, 2.663, 3.483], [8.661, 2.607, 13.602], [7.812, 11.902, 8.574], [2.544, 7.248, 1.128], [10.598, 7.32, 0.065], [2.944, 11.636, 13.586], [0.035, 1.679, 6.923], [11.132, 9.296, 3.343], [4.755, 0.198, 10.52], [11.711, 9.833, 0.567], [0.827, 12.894, 10.606], [12.964, 9.643, 11.222], [3.235, 6.885, 8.584], [12.739, 5.527, 2.405], [0.068, 5.629, 12.056], [6.652, 8.783, 5.388], [12.021, 2.24, 0.741], [13.431, 11.169, 6.518], [2.439, 4.548, 4.168], [9.0, 5.78, 3.061], [7.184, 6.086, 8.42], [11.213, 5.513, 8.638], [8.303, 13.401, 10.873], [12.19, 13.153, 0.709], [2.393, 3.643, 0.23], [4.389, 3.154, 7.395], [3.819, 6.387, 11.233], [3.069, 13.662, 4.834]]}}, "structure_relaxed_by_dft": {"cubic_cell_side_angstrom": 13.736, "positions_angstrom": {"As": [[7.356, 5.796, 10.717], [12.207, 2.238, 10.662], [10.789, 12.063, 3.794], [1.776, 7.867, 12.57], [0.263, 2.766, 2.087], [8.397, 10.442, 13.672], [9.974, 1.336, 8.374], [4.848, 11.318, 11.538], [10.694, 11.628, 6.207], [5.894, 9.039, 1.978], [4.394, 8.94, 8.496], [6.715, 12.241, 0.105], [2.407, 0.363, 9.636], [8.828, 5.184, 5.506], [10.921, 10.591, 9.777], [8.595, 13.572, 6.952], [10.799, 12.561, 11.301], [3.643, 9.524, 6.153], [11.178, 4.736, 6.072], [12.49, 8.858, 7.435], [5.104, 11.364, 1.75], [0.09, 4.179, 4.154], [0.389, 1.809, 12.199], [8.298, 11.758, 3.582], [8.291, 9.656, 2.271], [11.793, 7.139, 11.414], [0.098, 3.314, 9.006], [11.9, 0.093, 9.443], [2.053, 2.677, 10.41]], "Ga": [[6.118, 3.134, 12.949], [8.169, 2.822, 5.248], [9.196, 7.616, 8.309], [11.356, 2.29, 6.563], [4.069, 1.849, 4.789], [6.45, 5.202, 3.093], [0.097, 8.196, 3.805]], "Te": [[0.032, 0.16, 2.453], [2.931, 10.683, 9.85], [6.644, 8.552, 13.195], [3.437, 12.106, 6.695], [0.45, 7.338, 6.231], [7.119, 2.079, 7.674], [10.249, 1.43, 4.325], [5.403, 5.304, 0.626], [4.955, 6.576, 4.803], [8.24, 13.583, 1.687], [5.626, 3.859, 10.499], [9.971, 8.962, 6.116], [9.635, 4.349, 10.853], [2.037, 9.615, 2.839], [9.045, 8.955, 10.528], [4.134, 1.414, 13.383], [6.265, 2.523, 3.425], [8.679, 2.571, 13.021], [7.692, 11.811, 8.66], [2.925, 7.584, 1.215], [10.812, 7.711, 0.061], [3.268, 11.26, 13.591], [0.209, 1.728, 6.909], [11.601, 9.47, 3.106], [4.844, 0.25, 10.845], [12.576, 9.821, 0.452], [0.786, 13.061, 11.471], [13.083, 9.452, 10.901], [2.868, 6.813, 8.884], [13.199, 5.987, 2.391], [0.207, 5.792, 12.122], [6.135, 9.106, 5.301], [11.556, 3.206, 1.146], [13.274, 11.264, 6.619], [2.815, 4.16, 4.031], [8.987, 5.671, 2.92], [7.013, 6.248, 8.173], [11.202, 5.845, 8.474], [8.27, 13.265, 10.937], [11.86, 0.525, 0.344], [2.93, 3.786, 1.184], [4.284, 2.245, 7.32], [3.811, 6.535, 11.44], [2.958, 13.301, 4.145]]}}, "run_times": ["a learned potential's quench at 0.5 K/ps in LAMMPS, 4 melts to a run, 4 runs (400 atoms): 5,385 to 5,628 s each on 4 vCPUs (AMD EPYC, Intel Xeon).", "a learned potential's quench of 6 small cells in LAMMPS (80 atoms): 186 s on 4 vCPUs (Intel Xeon).", "r²SCAN-D3 relaxation, 6 runs (80 atoms): 170 to 1,170 s each on 16 vCPUs (AMD EPYC).", "r²SCAN-D3 single point, 6 runs (80 atoms): 10 to 23 s each on 16 vCPUs (AMD EPYC).", "HSE06 single point, 6 runs (80 atoms): 28 to 42 s each on 16 vCPUs (AMD EPYC)."]}